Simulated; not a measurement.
{"film": "amorphous Ga–Zn oxide (Ga:Zn = 2:1)", "defect": "one added Cl", "series": "Added Cl atoms in amorphous Ga–Zn oxide (Ga:Zn = 2:1), from site to site", "method": "Plane-wave PAW DFT in our DFT code, at the one k-point (¼, ¼, ¼) and at the film's own fixed lattice. r²SCAN found the structures, with the middle of a smooth cutoff at 330 eV in the searches and then at 540 eV. HSE06, DD-PBE0 and HISS are single points at those structures, at 510 eV. DD-PBE0 has 1/ε∞ = 0.313 of exact exchange, by the film's calculated ε∞, and HISS is a double range-separated hybrid. An even number of electrons was relaxed without spin, and then tested for a lower magnetic state in r²SCAN, but not in the hybrids. \"HSE06, relaxed\" is no single point, but has each structure converged again in HSE06. At each charge DFT relaxed starting structures about the site. Where a first round of those gave a form of the wanted sort, with an even number of electrons, a learned potential proposed more. The lowest form of that sort was taken, which needn't be the lowest in the cell. Where hops were searched, it then settled, step by step, into any lower minimum that it reaches with its charge kept, either over less than 0.2 eV or, if that minimum is no hop away, by a way no higher than its lowest hop. The film wasn't annealed about it. Only the ion Cl⁻ was searched, between the film's atoms or in the place of an O that it pushes out. The first starts lay within about 3.5 Å of the chosen O, and were followed wherever they relaxed to. A hop moves the defect by over 1.5 Å, or changes which anions are bonded to each other. It keeps its charge all the way, and in r²SCAN has a barrier back of at least 0.15 eV. Ways on which the charge leaves for a band weren't aimed at, and don't count. A move of under 2.5 Å counts only if the ion both loses a metal and gains one. Changing places with an O was hardly searched. A hop may only cross the void that it's in, and leaving that can take several times as much, so the lowest doesn't show how mobile it is. A hop's barrier is r²SCAN's highest saddle over the start, with no zero-point energy or correction for images. Where it has several, those within 0.1 eV of that one were tested too, and some lower ones, as where its prefactor is large. Its rate adds the waiting time over any of them that lengthens the wait by a quarter or more in some method. An untested one may still be the slowest. A rate is along that one way, and counts no time in any minimum but the start. A hop's end may fall further. A single hop may be undone, so these aren't the activation energies of diffusion. Climbing-image nudged elastic bands (NEBs) ran towards the likeliest neighbouring minima. A saddle was sought at each hump, and any that converged was relaxed down both sides, until saddles, or NEBs with no hump, joined the two ends, or a few rounds had run. The lowest hops found are given, with each sort of end in turn. Rates are from harmonic transition-state theory with quantum modes and no thermal expansion, times Skodje and Truhlar's tunnelling factor for a parabolic barrier. A prefactor is one saddle's rate divided by exp(−barrier/kT), so it includes the zero-point energy, which the barrier leaves out. Every method's rate has r²SCAN's prefactor, in which any other mode within 15 cm⁻¹ of zero counts as 15. The modes are the whole cell's, at the lower cutoff. Structures and charges are r²SCAN's. A way that was still unjoined after a few rounds of NEBs was dropped, unless those put it under every joined hop, in which case more were run. In, Ga and Zn count as bonded to O, F or N within 2.65, 2.35 and 2.5 Å, and to Cl within 0.35 more. Two anions are bonded within 2.1 Å, or 2.3 with Cl. A metal's count of O leaves out an added O₂. Its bond to O is broken or made if it passes that length by 0.15 Å on both sides.", "film's_making": "The film is modelled by 8 cubic, periodic and stoichiometric cells of 168 atoms, with no surface and no hydrogen of their own. A learned potential cooled each from a melt, at 10 K/ps from 1,900 to 700 K, at no pressure. r²SCAN relaxed the cells to zero pressure, though a cube keeps a shear stress of about 1 GPa, and aged them: it put a vacancy (neutral, and +2) or a proton at each O, or a hydride beside each metal atom, relaxed, undid that and relaxed again, and kept any form that was over 0.04 eV lower with no O–O or metal–metal bond. A wider search can still find lower ones. A sputtered or ALD film isn't made so, and its structure may differ.", "known_errors": "At 14 sites of seven such defects in two compositions, r²SCAN's search was repeated with about twice the starts and paths. Two, of F and Cl in an O's place, found lower starts and hadn't ended. Of the others' 14 lowest barriers, eight stayed within 0.05 eV, and six fell, by 3 to 23%, so a lower hop is often missed. Converged again in cells four times as large, in r²SCAN at the lower cutoff, 13 barriers moved by 0.06 eV (root mean square; 4% of their mean), and one of them by about 20%. Another, which moves 26 atoms, didn't converge there. At the same structures, 94 r²SCAN barriers, none of them O₂'s, differed in VASP by 0.05 eV (root mean square; 4% of their mean), and the oxide ion's by 9%. Against the RPA at the same structures, 131 barriers of F, Cl, N₂ and the oxide ion differed by 8% in r²SCAN, 4% in HSE06, 5% in DD-PBE0 and 14% in HISS (root mean squares, over their mean of 1.3 eV). These defects' prefactors weren't tested, and nor was the harmonic approximation.", "lab_check": "We know of no measured barrier or rate that is surely this defect's, so these values are unchecked.", "cell": {"atoms": "Ga48 Zn24 O96", "side_Å": 12.94, "film's_density_g/cm³": 5.08}, "site": "cell 8, site 138, an O that was chosen at random, apart from its cell's others, though its defect then led to a lower form of the cell", "charges": [{"charge": "−1", "start": {"it_is": "a chloride ion", "its_anions": [{"atom": "Cl", "its_metals_(and_how_many_O_each_has)": "Zn at 2.48 Å (4 O), Zn at 2.56 Å (3 O), Ga at 2.70 Å (4 O), Zn at 2.77 Å (4 O)", "Bader_charge_e": -0.69}]}, "search": "21 relaxations at neighbouring places, 16 NEBs and 12 saddles, some of which may be the same", "hops": [{"hop": "Cl moves to another place", "its_move_Å": 5.1, "its_metals": {"kept": "Zn", "lost": "GaZn2", "gained": "GaZn"}, "saddles_on_the_way": 1, "film's_change": {"furthest_move": "Cl by 5.10 Å", "move_over_0.5_Å": "1 Cl, 2 Zn and 2 O", "bonds_broken": "1 Zn–O", "bonds_made": "1 Ga–O and 2 Zn–O"}, "saddle": {"its_unstable_mode_moves_most": "Cl", "its_anions": [{"atom": "Cl", "its_metals_(and_how_many_O_each_has)": "Ga at 2.58 Å (4 O), Zn at 2.65 Å (4 O)", "Bader_charge_e": -0.7}], "atoms_within_3.5_Å_of_the_moving_Cl_xyz": "Cl 0.00 0.00 0.00; Ga -0.45 -0.28 -2.52; Zn 0.59 -2.58 -0.13; O -0.47 -2.03 -1.79; O -1.65 1.19 -1.94; Zn -2.79 0.39 -0.46; O 2.53 0.78 1.08; O -0.20 1.68 2.42; Ga 2.17 2.02 -0.21; O 0.56 2.94 -0.40; O 1.87 -2.26 1.23; Zn 1.38 0.76 2.83; O -2.92 0.12 1.46; Ga -0.85 2.86 -1.55; Ga 3.11 -0.94 0.98; O -1.34 -3.05 0.75; Ga -2.02 -2.63 -0.93; Ga -1.93 1.08 2.68", "imaginary_wavenumber_cm⁻¹": 73}, "end": {"it_is": "a chloride ion", "its_anions": [{"atom": "Cl", "its_metals_(and_how_many_O_each_has)": "Ga at 2.46 Å (4 O), Zn at 2.55 Å (4 O), Zn at 2.82 Å (4 O)", "Bader_charge_e": -0.7}]}, "end_over_the_start_eV": {"r²SCAN": 1.04, "HSE06": 1.06, "DD-PBE0": 1.05, "HISS": 1.08, "HSE06, relaxed": 1.06}, "barrier_eV": {"r²SCAN": 1.5, "HSE06": 1.49, "DD-PBE0": 1.5, "HISS": 1.55, "HSE06, relaxed": 1.5}, "barrier's_range_across_methods": {"eV": 0.05, "percent_of_their_mean": 4}, "zero-point_change_eV": 0.01, "rates": {"100 °C": {"prefactor_THz": 1.8, "log10_of_the_rate_per_second": {"r²SCAN": -8.0, "HSE06": -7.9, "DD-PBE0": -8.0, "HISS": -8.7, "HSE06, relaxed": -7.9}, "range_in_decades": 0.7}, "250 °C": {"prefactor_THz": 1.9, "log10_of_the_rate_per_second": {"r²SCAN": -2.2, "HSE06": -2.1, "DD-PBE0": -2.2, "HISS": -2.6, "HSE06, relaxed": -2.1}, "range_in_decades": 0.5}, "400 °C": {"prefactor_THz": 1.9, "log10_of_the_rate_per_second": {"r²SCAN": 1.1, "HSE06": 1.1, "DD-PBE0": 1.1, "HISS": 0.7, "HSE06, relaxed": 1.1}, "range_in_decades": 0.4}}}, {"hop": "Cl moves to another place", "its_move_Å": 4.39, "its_metals": {"kept": "none", "lost": "GaZn3", "gained": "GaZn"}, "saddles_on_the_way": 2, "film's_change": {"furthest_move": "Cl by 4.39 Å", "move_over_0.5_Å": "1 Cl, 2 Zn and 3 O", "bonds_broken": "1 Zn–O", "bonds_made": "2 Zn–O"}, "saddle": {"its_unstable_mode_moves_most": "Cl", "its_anions": [{"atom": "Cl", "its_metals_(and_how_many_O_each_has)": "Zn at 2.54 Å (4 O)", "Bader_charge_e": -0.73}], "atoms_within_3.5_Å_of_the_moving_Cl_xyz": "Cl 0.00 0.00 0.00; Zn 0.90 1.90 -1.43; O 1.52 0.29 -2.39; O 0.70 2.70 0.66; O -2.66 -1.09 0.14; Zn 2.63 -0.66 -1.15; Ga -2.13 -1.60 -1.58; O -0.01 -2.79 1.38; Ga -1.77 -2.24 1.31; Ga 2.29 1.87 1.08; Ga 0.59 -3.13 -0.29; Ga -0.60 2.49 1.91; O -1.88 1.23 2.28; O -0.74 -2.82 -1.49; Zn -3.06 0.68 0.96; O 2.27 -2.38 -0.45; O 2.09 0.68 2.56; O -1.51 -0.51 -2.98; O 3.40 0.45 0.40; Ga 0.34 -0.54 -3.43", "imaginary_wavenumber_cm⁻¹": 45}, "end": {"it_is": "a chloride ion", "its_anions": [{"atom": "Cl", "its_metals_(and_how_many_O_each_has)": "Ga at 2.52 Å (4 O), Zn at 2.61 Å (4 O)", "Bader_charge_e": -0.71}]}, "end_over_the_start_eV": {"r²SCAN": 1.28, "HSE06": 1.31, "DD-PBE0": 1.31, "HISS": 1.36, "HSE06, relaxed": 1.31}, "barrier_eV": {"r²SCAN": 1.73, "HSE06": 1.76, "DD-PBE0": 1.78, "HISS": 1.84, "HSE06, relaxed": 1.76}, "barrier's_range_across_methods": {"eV": 0.11, "percent_of_their_mean": 6}, "zero-point_change_eV": 0.0, "rates": {"100 °C": {"prefactor_THz": 7.3, "log10_of_the_rate_per_second": {"r²SCAN": -10.6, "HSE06": -10.9, "DD-PBE0": -11.2, "HISS": -12.0, "HSE06, relaxed": -11.0}, "range_in_decades": 1.4}, "250 °C": {"prefactor_THz": 7.4, "log10_of_the_rate_per_second": {"r²SCAN": -3.8, "HSE06": -4.1, "DD-PBE0": -4.3, "HISS": -4.9, "HSE06, relaxed": -4.1}, "range_in_decades": 1.0}, "400 °C": {"prefactor_THz": 7.5, "log10_of_the_rate_per_second": {"r²SCAN": -0.1, "HSE06": -0.3, "DD-PBE0": -0.5, "HISS": -0.9, "HSE06, relaxed": -0.3}, "range_in_decades": 0.8}}}], "barriers_of_the_other_hops_that_were_found,_in_r²SCAN_at_the_lower_cutoff_eV": [2.46, 2.65, 2.71]}], "note_on_the_runs": "A run of rough relaxations has up to four, with the time of all and the steps of the longest.", "run_times": ["rough r²SCAN relaxations of a search, in our DFT code, 6 runs (169 atoms): 104 to 1,475 s each on 4 vCPUs (AMD EPYC, Intel Xeon).", "rough r²SCAN bands, with their saddles and descents, in our DFT code, 16 runs (169 atoms): 286 to 3,573 s each on 4 vCPUs (AMD EPYC, Intel Xeon).", "r²SCAN saddle search and single point, in our DFT code, 2 runs (169 atoms): 346 to 368 s each on 8 vCPUs (AMD EPYC 9755, Intel Xeon 6975P-C).", "single points in HSE06, DD-PBE0, HISS, with the search for lower states, in our DFT code, 4 runs (169 atoms): 40 to 64 s each on one H100.", "HSE06 saddle search and single point, in our DFT code, 2 runs (169 atoms): 31 to 33 s each on one H100.", "r²SCAN relaxation and single point, in our DFT code, 2 runs (169 atoms): 267 to 289 s each on 8 vCPUs (AMD EPYC 9755, Intel Xeon 6975P-C).", "HSE06 relaxation and single point, in our DFT code, 2 runs (169 atoms): 22 to 28 s each on one H100.", "the whole cell's rough r²SCAN force constants, by finite differences, in our DFT code, 3 runs (169 atoms): 182 to 203 s each on one H100.", "single point with r²SCAN, then the RPA, in our DFT code (169 atoms): 93 s on one H100."]}